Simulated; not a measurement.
{"formula": "Ca2SmTaO6", "space_group": "Pc", "property": "effective masses", "method": {"name": "r²SCAN without spin–orbit coupling or phonons, as the bare bands' conductivity masses, averaged over each edge's carriers at 300 K", "program": "Our DFT code and BoltzTraP2 26.3.1"}, "notes": ["A carrier's mass is the harmonic mean over directions.", "The distance to the next band is the least at one k-point, among the states within 0.1 eV of the edge.", "Spin–orbit coupling on its heavy atoms can change the masses markedly.", "Real 4f levels, which are left out, can lie within the gap, and then take the place of a band edge.", "Coordinates of k are in the reciprocal axes of the conventional cell.", "The remaining notes are on the crystal's structure and ground state.", "Sm is calculated as trivalent, with its 4f electrons held in the core, so their moment and levels are left out. Its PAW file is pslibrary's, regenerated with an added f projector that was set by agreement with VASP.", "Sm's empty 4f level may really lie below the conduction band, and narrow the gap.", "The gap in r²SCAN is usually too narrow, unless a real 4f level lies inside it.", "The ground state's values with spin–orbit coupling are our DFT code's without it, plus the changes that VASP finds in r²SCAN, since our DFT code can't add it with our PAW files that hold 4f electrons in the core."], "caution": "Some of these results are doubtful; see the notes after them.", "values": {"electron_mass_mₑ": 3.1, "electron_masses_by_direction_mₑ": {"along b": 2.9, "at 21° from [101]": 3.1, "at 15° from [10−1]": 3.4}, "electron_density_of_states_mass_mₑ": 5.2, "effective_density_of_conduction_states_at_300_K_per_cm3": 3e+20, "conduction_bottom_at": "near k = (0.5, 0.5, −0.38)", "distance_to_the_next_conduction_band_eV": 0.0, "hole_mass_mₑ": 6.9, "hole_masses_by_direction_mₑ": {"at 16° from the normal to the ab plane": 5.2, "along b": 6.7, "at 16° from a": 11}, "hole_density_of_states_mass_mₑ": 14, "effective_density_of_valence_states_at_300_K_per_cm3": 1.3e+21, "valence_top_at": "near k = (0.1, 0.42, 0.19)", "distance_to_the_next_valence_band_eV": 0.0}, "structure": {"cell": {"a": 5.575, "b": 5.876, "c": 9.788, "beta": 124.28}, "sites": [["Ca", "2a", 0, 0.1966, 0], ["Ca", "2a", 0.2292, 0.2441, 0.7454], ["Sm", "2a", 0.4547, 0.3142, 0.489], ["Ta", "2a", 0.7295, 0.2459, 0.2446], ["O", "2a", 0.0823, 0.0765, 0.303], ["O", "2a", 0.3913, 0.4306, 0.1926], ["O", "2a", 0.4943, 0.0396, 0.6714], ["O", "2a", 0.6199, 0.3079, 0.0164], ["O", "2a", 0.8297, 0.1904, 0.4739], ["O", "2a", 0.9831, 0.4743, 0.8207]], "relaxed_in": "r²SCAN", "starting_structure": "a guess, made by putting other elements into another crystal's structure, and relaxing or resizing it with learned potentials"}, "ground_state": {"method": "r²SCAN", "program": "our DFT code", "energy_above_hull_meV_per_atom": 0, "magnetic_order_without_4f_moments": "none"}, "notes_on_the_results": {"notes": ["HSE06 puts the conduction bottom at Γ, so the electrons' masses may differ from these."], "on_the_method": {"known_error": "We have no test on bands as narrow as its electrons' and holes', whose masses depend strongly on the functional, and whose real carriers often hop as small polarons."}}, "run_times": {"this_property": ["Our DFT code, r²SCAN single point with band energies, 5 runs (20 atoms, 36 k-points): from 9 s (bands at 63 k-points) to 75 s (bands at 320 k-points) on 16 vCPUs, summing to 3.9 min.", "Our DFT code, r²SCAN single point with band energies, 2 runs (20 atoms, 36 k-points): 24 s (bands at 2 k-points) and 32 s (bands at 26 k-points) on 4 vCPUs (Intel Xeon).", "BoltzTraP2, band interpolation and Boltzmann transport (20 atoms, 13 bands, 593 irreducible k-points): 27 s on 4 vCPUs (AMD EPYC).", "Together these used 67 vCPU-minutes."]}}